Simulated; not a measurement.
{"series": "Adsorption of GaMe3 on NHx-ended nitrides", "what_changes": "the nitride", "about": "These values are gathered from the members' own records, and the series may have further members that aren't given here. A pair of members is compared in the methods that have both. The methods disagree on it if two put it in opposite orders, each by more than any stated margin, and it's otherwise too close to tell if one is within that margin. Signs are counted likewise. A percentage is null where the mean size is within the margin. Agreement between methods doesn't show that they're right.", "quantities": [{"quantity": "adsorption energy, in eV", "methods_and_checks": ["Plane-wave PAW DFT, with one adsorbate in a periodic slab's cell. A learned potential proposed the poses, r²SCAN+rVV10 relaxed the best, and the other functionals took its lowest structure, which they relaxed again on metals and left as it was elsewhere, so another form may be lower in them. Each value is for the lowest structure found in which the adsorbate stays whole, counted from the clean slab and the free adsorbate, and is negative for binding. A member that reacted in every start, or in effect in its lowest structure, is missing. Reactions weren't searched for and no barrier was calculated, so a member with no remark on a lower product may be only metastable too. Members can also differ in their cell, as each one's coverage shows, and unlike surfaces in their slab's thickness and in how fully they're ended."], "members": [{"member": "AlN(0001), with NH₂ on three in four of the top Al atoms and NH₃ on the rest", "note": "1.0 per nm²; Ga bonded to the surface's N at 2.31 Å; its class is unchecked against measurements", "r²SCAN+rVV10": -0.83, "rev-vdW-DF2": -0.62, "RPBE-D3": -0.69, "HSE06-D3": -0.83, "ωB97M-V": -0.84}, {"member": "β-Si₃N₄(0001) with 6.0 NH₂ and 6.0 NH per nm²", "note": "0.7 per nm²; Ga bonded to the surface's N at 2.14 Å; its class is unchecked against measurements", "r²SCAN+rVV10": -1.07, "rev-vdW-DF2": -0.89, "RPBE-D3": -0.97, "HSE06-D3": -1.14, "ωB97M-V": -1.06}, {"member": "TiN(111), with a full layer of NH in the places of the next N", "note": "1.1 per nm²; no bond to the surface; its class is unchecked against measurements", "r²SCAN+rVV10": -0.61, "rev-vdW-DF2": -0.5, "vdW-DF2": -0.51}, {"member": "GaN(0001), with NH₂ on three in four of the top Ga atoms and NH₃ on the rest", "note": "1.0 per nm²; Ga bonded to the surface's N at 2.30 Å; its class is unchecked against measurements", "r²SCAN+rVV10": -0.82, "rev-vdW-DF2": -0.6, "RPBE-D3": -0.68, "HSE06-D3": -0.81, "ωB97M-V": -0.81}, {"member": "θ-TaN(0001), with a full layer of NH in the places of the next N", "note": "1.1 per nm²; no bond to the surface; its class is unchecked against measurements", "r²SCAN+rVV10": -0.62, "rev-vdW-DF2": -0.5, "vdW-DF2": -0.52}], "agreement": {"margin": 0.05, "all methods": {"on_each_member's_sign": {"agree": 5, "disagree": 0}, "on_each_pair's_order": {"agree": 8, "disagree": 0, "too_close_to_tell": 2}}, "rev-vdW-DF2 against r²SCAN+rVV10": {"on_each_member's_sign": {"agree": 5, "disagree": 0}, "on_each_pair's_order": {"agree": 8, "disagree": 0, "too_close_to_tell": 2}, "mean_difference": 0.168, "mean_absolute_difference_as_percent_of_the_mean_size": 21.3, "mean_absolute_difference_in_changes_between_members_as_percent_of_their_mean_size": 27.4}, "RPBE-D3 against r²SCAN+rVV10": {"on_each_member's_sign": {"agree": 3, "disagree": 0}, "on_each_pair's_order": {"agree": 2, "disagree": 0, "too_close_to_tell": 1}, "mean_difference": 0.127, "mean_absolute_difference_as_percent_of_the_mean_size": 14.0, "mean_absolute_difference_in_changes_between_members_as_percent_of_their_mean_size": 16.0}, "HSE06-D3 against r²SCAN+rVV10": {"on_each_member's_sign": {"agree": 3, "disagree": 0}, "on_each_pair's_order": {"agree": 2, "disagree": 0, "too_close_to_tell": 1}, "mean_difference": -0.02, "mean_absolute_difference_as_percent_of_the_mean_size": 2.9, "mean_absolute_difference_in_changes_between_members_as_percent_of_their_mean_size": 32.0}, "ωB97M-V against r²SCAN+rVV10": {"on_each_member's_sign": {"agree": 3, "disagree": 0}, "on_each_pair's_order": {"agree": 2, "disagree": 0, "too_close_to_tell": 1}, "mean_difference": 0.00333, "mean_absolute_difference_as_percent_of_the_mean_size": 1.1, "mean_absolute_difference_in_changes_between_members_as_percent_of_their_mean_size": 8.0}, "vdW-DF2 against r²SCAN+rVV10": {"on_each_member's_sign": {"agree": 2, "disagree": 0}, "on_each_pair's_order": {"agree": 0, "disagree": 0, "too_close_to_tell": 1}, "mean_difference": 0.1, "mean_absolute_difference_as_percent_of_the_mean_size": 16.3, "mean_absolute_difference_in_changes_between_members_as_percent_of_their_mean_size": null}}}]}